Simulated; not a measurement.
{"formula": "CuScS2", "space_group": "C2/m", "property": "orbital make-up of the electronic states", "method": {"name": "r²SCAN, with Löwdin's projections of the states", "program": "our DFT code", "known_error": "In our tests on 61 crystals, our DFT code and VASP agreed within 0.05 eV on a centre and 1 point on a share nine times in ten, but another choice of orbitals often changes a share by 10 to 60% of itself, and typically moves a centre by 0.1 eV, or by 0.3 for an early metal's d and 0.7 for a metal's p."}, "notes": ["Our DFT code projects the states on free atoms' orbitals, made orthogonal by Löwdin's method, and our own script averages over energy, so counts and shares are approximate.", "A shell's centre is the mean energy of the middle 80% of its filled states, over all its element's atoms, and its marks are the means around their 10% and 90% points. Its count includes its share of the bonds, so a formally empty shell has one too.", "Energies are from the valence-band top, and states are counted down to −12 eV, or −17 for Sc 3d and S 3p. A shell may have gaps between its marks, so its centre is a mean and needn't be a level. Weight in a distant band can pull a mark far out, and the centre too.", "The shares of the highest filled and the lowest empty state are means over any states that are degenerate with them. Those within 0.3 eV can differ, since a flatter band nearby can outweigh that state.", "The rest of the states lies in shells that aren't named, such as most elements' outer s, or in no orbital, as between the atoms. Most metals' empty p shells aren't projected on, so their neighbours' counts and shares take in part of that weight.", "The d shell of Sc is wide enough to take in part of the neighbours' states, so its weight in the filled states can be too high.", "The remaining notes are on the crystal's structure and ground state.", "r²SCAN puts Cu's and Ag's filled d levels too high, so such a compound's gap is typically 0.6 to 1.1 eV too narrow, and can close."], "values": {"filled_shells": {"Cu 3d": {"electrons_per_atom": 9.7, "centre_eV": -2.18, "lower_mark_eV": -4.1, "upper_mark_eV": -0.9}, "Sc 3d": {"electrons_per_atom": 1.7, "centre_eV": null, "lower_mark_eV": null, "upper_mark_eV": -1.1}, "S 3p": {"electrons_per_atom": 4.9, "centre_eV": -3.64, "lower_mark_eV": -5.5, "upper_mark_eV": -1.1}}, "shares_within_0.3_eV_of_the_valence_band_top_percent": {"S 3p": 55, "Cu 3d": 38, "Sc 3d": 4, "the rest": 3}, "shares_within_0.3_eV_of_the_conduction_band_bottom_percent": {"Sc 3d": 77, "S 3p": 9, "Cu 3d": 5, "the rest": 9}, "shares_of_the_highest_filled_state_percent": {"S 3p": 61, "Cu 3d": 36, "the rest": 2}, "shares_of_the_lowest_empty_state_percent": {"Sc 3d": 78, "Cu 3d": 7, "S 3p": 7, "the rest": 8}}, "structure": {"cell": {"a": 13.703, "b": 3.73, "c": 6.441, "beta": 118.02}, "sites": [["Cu", "4i", 0.0573, 0, 0.3806], ["Sc", "4i", 0.2522, 0, 0.2557], ["S", "4i", 0.1316, 0, 0.7979], ["S", "4i", 0.3713, 0, 0.7061]], "relaxed_in": "r²SCAN", "starting_structure": "a guess, made by putting other elements into another crystal's structure, and relaxing or resizing it with learned potentials"}, "ground_state": {"method": "r²SCAN", "program": "our DFT code", "energy_above_hull_meV_per_atom": 0, "magnetic_order": "none"}, "notes_on_the_results": {"notes": ["Part of Sc 3d lies far down, among the s bands, which pull its lower mark down to −9.9 eV, and can pull its centre too, which comes out at −3.44 eV, so neither is given as a value."]}, "run_times": {"this_property": ["Our DFT code, r²SCAN single point with density of states (8 atoms, 245 k-points, 2,560-point k-mesh for the density of states): 28 s on 16 vCPUs (AMD EPYC)."]}}